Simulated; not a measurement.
{"reaction": "Ti(CH3)Cl3 + CH3CH(CH3)OH → Ti(CH3CH(CH3)O)(CH3)Cl2 + HCl", "what": "Protolysis in the gas: the CH3CH(CH3)O of CH3CH(CH3)OH takes the place of Cl on Ti, and that leaves with its H.", "abbreviations": {"CH3CH(CH3)O": "isopropoxide"}, "about": "One reaction of two uncharged molecules in the gas. The first is a precursor for atomic layer or chemical vapour deposition, a fragment of one or the product of its earlier exchanges, and the other a co-reactant, etchant, by-product or radical that it may meet. Such reactions run where doses overlap, and are only analogues of those on a surface. The reaction was listed by rule, so the same pair may react faster in another way, and its molecules may never have been made. Each is taken as a monomer, though some, such as BH3 and many of Al's, dimerise. Formulas show which atoms are joined, and no multiple bonds.", "method": {"program": "PySCF 2.15.1, in Gaussian basis sets with density fitting. Elements beyond Kr have scalar-relativistic core potentials, and lighter ones no relativity.", "search": "The learned potential OrbMol-v2 searched each molecule's shapes, conformers and spins. It sought the path from random guesses with the bonds half made, and by drawing the free molecules together, and followed each saddle down on both sides. Isomers of one complex are taken to interconvert freely.", "structures": "The lowest few forms of each molecule and the lowest path's saddles were relaxed in ωB97X-D3(BJ), in def2-TZVP with def2-SVP on C and H. So were that path's intermediates, and the reactants' complex and the deepest one where the potential binds them by over 34 kJ/mol, in one whole spin. That functional also gave the harmonic vibrations (by finite differences), the dipoles, the Mayer bond orders and the Hirshfeld charges, whose free atoms are spherical, spin-restricted Hartree–Fock ones.", "energies": "Single points on those structures in def2-TZVPD, with no counterpoise correction. ωB97M-V is the main method, and each molecule has the spin that is lowest in it. Open shells are unrestricted, and so is a singlet saddle, pair's complex or molecule with a partly filled d shell, where ωB97X-D3(BJ) finds that lower. Those states were tested for stability only in that functional, from which the others start. The d⁰ molecules of Cr, Ru and Os were tested too, unless a doubt says otherwise, but are taken as open shells only where all four functionals prefer that by 8 kJ/mol or more, since exact exchange favours it. Other singlet molecules are restricted and untested. r²SCAN has no exact exchange, and usually puts barriers too low. Spin–orbit coupling is left out, but for the levels of free O, OH and halogen atoms, which are from separate first-order PBE0 runs in our DFT code.", "CCSD(T)": "On restricted Hartree–Fock orbitals with a frozen core, in def2-TZVPP, plus MP2's change on going to def2-QZVPP. It isn't extrapolated to a complete basis. Transition metals' outer s and p shells, and the d shells of Ga to Br and In to I, are correlated in these valence bases with no counterpoise correction, which overbinds their saddles and complexes (by up to 26 kJ/mol, or 39%, in a few tests in MP2).", "thermal_terms": "Ideal gases at 1 bar, of rigid rotors with unscaled harmonic vibrations, each in one conformer. The entropy of modes under about 100 cm⁻¹ is damped by Grimme's formula. All the methods share these terms.", "rates": "Transition-state theory from the free reactants over each saddle, with Eckart's tunnelling. That is in series with their meeting, as hard spheres 5 Å across, and with the products' parting, by detailed balance with such a meeting (or for a single product, with its falling apart at kT/h). They're forward rates, in the limit of high pressure, with any complex in a steady state. An error of 10 kJ/mol changes one eightfold at 300 °C. The shared entropies' error can be tenfold too, and isn't in the spread."}, "known_errors": ["Against measurements on small molecules, ωB97M-V missed three of our five marks. Its reaction enthalpies are off by 7 kJ/mol on average (8%) in 27 cases with no transition metal, which passed, and by 20 (24%) in 14 with one, which missed. Its 16 rates of abstraction are off threefold on average, which passed. Its 12 other rates are off twentyfold, and their changes between like cases by 106%, which missed. The worst are its only two of transition metals: Ti(NMe2)4 with NH3 is ten million times too slow, for no known reason, and Fe(CO)4 with H2, which changes spin, 20,000 times too fast. Its 20 activation energies are off by 7 kJ/mol (42%), which missed. In that order CCSD(T), which lacks that Ti case, is off by 6%, 16%, elevenfold, eightfold and 21%. Four more cases have no calculated rate. Nearly all the rates are of silanes and germanes, and none is of Mo, W, Ru, Rh or Ir, nor of an exchange between centres, a silylation, an addition to an oxo or a transfer of O.", "In 47 random cases with a rate, most of them small, a separate search from other random starts gave one over ten times higher in 1 (2%), by 300,000 times, and over ten times lower in 2.", "DFT refines only the potential's lowest saddle for a stage, unless that fails. "], "molecules": {"Ti(CH3)Cl3": {"spin": "singlet", "reacting_bonds": ["Ti–Cl 2.17 Å, order 1.15"], "dipole_D": 1.74, "symmetry_number": 3}, "CH3CH(CH3)OH": {"spin": "singlet", "reacting_bonds": ["H–O 0.96 Å, order 0.98"], "dipole_D": 1.7, "symmetry_number": 1}, "Ti(CH3CH(CH3)O)(CH3)Cl2": {"spin": "singlet", "reacting_bonds": ["Ti–O 1.73 Å, order 1.15"], "dipole_D": 3.4, "symmetry_number": 1}, "HCl": {"spin": "singlet", "reacting_bonds": ["H–Cl 1.28 Å, order 0.99"], "dipole_D": 1.26, "symmetry_number": 1}}, "reaction_enthalpy_at_298_K_kJ_mol": {"ωB97M-V": -14.9, "PW6B95-D3(BJ)": -11.3, "PBE0-D3(BJ)": -11.1, "r²SCAN-D4": -12.8, "CCSD(T)": -17.0, "range": "5.9 kJ/mol, 44% of their mean size", "signs": "agree"}, "of_which_zero_point_kJ_mol": -11.0, "reaction_entropy_at_298_K_J_mol_K": -15.7, "ωB97M-V_reaction_free_energy_at_1_bar_kJ_mol": {"100 °C": -8.2, "200 °C": -5.4, "300 °C": -2.6, "400 °C": 0.3}, "paths": [{"whole_spin": "singlet", "tries": 176, "path": "The lowest found. A lower one may exist.", "stages": [{"saddle_between": "the reactants' complex and the products' complex, by descents on the potential, whose saddle is like this one", "imaginary_mode_cm-1": "651i", "enthalpy_over_the_free_reactants_at_298_K_kJ_mol": {"ωB97M-V": 9.1, "PW6B95-D3(BJ)": 11.0, "PBE0-D3(BJ)": 3.6, "r²SCAN-D4": -1.9, "CCSD(T)": 8.9, "range": "12.9 kJ/mol, of values near zero", "signs": "too near zero to tell"}, "of_which_zero_point_kJ_mol": -10.0, "entropy_at_298_K_J_mol_K": -177.5, "parting": ["Ti–Cl 2.77 Å, order 0.42", "H–O 1.33 Å, order 0.27"], "forming": ["Ti–O 1.87 Å, order 0.77", "H–Cl 1.45 Å, order 0.64"], "charge_on_the_first_reactants_atoms_e": -0.1, "structure_Å": "Ti 0.00 0.00 0.00; C -1.86 -0.01 -0.81; H -2.52 0.59 -0.16; H -2.21 -1.04 -0.89; H -1.79 0.46 -1.81; Cl -0.49 2.71 0.30; Cl -0.07 -0.24 2.17; Cl 0.72 -1.94 -0.74; C 3.37 0.72 0.26; H 4.45 0.60 0.12; H 3.20 1.58 0.92; H 2.99 -0.19 0.75; C 2.68 0.94 -1.08; H 2.81 0.04 -1.71; C 3.17 2.17 -1.82; H 2.63 2.30 -2.77; H 4.25 2.07 -2.05; H 3.04 3.07 -1.21; O 1.26 1.07 -0.88; H 0.64 2.16 -0.42"}], "lowest_complexes_found": [{"what": "the reactants' complex", "enthalpy_over_the_free_reactants_at_298_K_kJ_mol": {"ωB97M-V": -52.3, "PW6B95-D3(BJ)": -50.7, "PBE0-D3(BJ)": -48.7, "r²SCAN-D4": -49.1, "range": "3.6 kJ/mol, 7% of their mean size", "signs": "agree"}, "entropy_at_298_K_J_mol_K": -168.5, "parting": ["Ti–Cl 2.26 Å, order 0.97", "H–O 0.97 Å, order 0.93"], "forming": ["Ti–O 2.18 Å, order 0.30", "H–Cl 2.49 Å, order 0.04"], "charge_on_the_first_reactants_atoms_e": -0.24}]}], "rates": {"°C": [100, 200, 300, 400], "log10_rate_constant_cm3_per_molecule_and_s": {"ωB97M-V": [-17.0, -16.7, -16.5, -16.3], "PW6B95-D3(BJ)": [-17.2, -16.9, -16.6, -16.5], "PBE0-D3(BJ)": [-16.2, -16.1, -16.0, -15.9], "r²SCAN-D4": [-15.6, -15.6, -15.5, -15.5], "CCSD(T)": [-16.9, -16.7, -16.5, -16.3], "range": [1.6, 1.3, 1.1, 1.0]}, "ωB97M-V_log10_chance_per_collision": [-7.5, -7.3, -7.1, -7.0], "ωB97M-V_limited_at_300_°C_by": "a saddle", "ωB97M-V_tunnelling_factor_at_the_highest_saddle": [1.3, 1.2, 1.1, 1.1]}, "run_times": ["search over shapes, conformers and spins, with the learned potential OrbMol-v2, 4 runs (2 to 18 atoms): 10 to 62 s each on 4 vCPUs (AMD EPYC, Intel Xeon).", "ωB97X-D3(BJ) relaxations and vibrations, and single points in four functionals, in PySCF, 2 runs (8 to 18 atoms): 237 to 1,274 s each on 8 vCPUs (AMD EPYC).", "ωB97X-D3(BJ) relaxations and vibrations, and single points in four functionals, in PySCF, 2 runs (2 to 12 atoms): 8 to 201 s each on 4 vCPUs (AMD EPYC).", "search for a reaction's path, with the learned potential OrbMol-v2, 2 runs (20 atoms): 434 to 660 s each on 16 vCPUs (AMD EPYC, Intel Xeon).", "ωB97X-D3(BJ) saddle search and vibrations, and single points in four functionals, in PySCF (20 atoms): 931 s on 16 vCPUs (AMD EPYC).", "ωB97X-D3(BJ) relaxation of a complex, its vibrations, and single points in four functionals, in PySCF (20 atoms): 1,207 s on 16 vCPUs (AMD EPYC).", "CCSD(T) in a triple-zeta basis, and MP2 in that and a quadruple-zeta one, in PySCF, 2 runs (18 to 20 atoms): 5,727 to 6,197 s each on 32 vCPUs (AMD EPYC).", "CCSD(T) in a triple-zeta basis, and MP2 in that and a quadruple-zeta one, in PySCF, 2 runs (8 to 12 atoms): 253 to 796 s each on 8 vCPUs (AMD EPYC, Intel Xeon).", "CCSD(T) in a triple-zeta basis, and MP2 in that and a quadruple-zeta one, in PySCF (2 atoms): 4 s on 4 vCPUs (AMD EPYC)."]}